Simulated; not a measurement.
{"material": "Pnma Ca₃SiO(100) on Pnma PbCl₂(100)", "family": "junctions of semiconductors and insulators", "design": {"substrate": "PbCl2", "film": "Ca3SiO", "fit": 1}, "method": "One abrupt interface between two stoichiometric slabs in vacuum, at 0 K, with the film strained to the substrate. Indices are on the axes of each space group's standard setting. Each crystal was relaxed beforehand in r²SCAN+rVV10 in VASP. The learned potential PET-MAD ranked its faces and endings, and with D3 chose the arrangement, and but for magnetic metals and some other magnets set the film's thinning and inner displacements and each slab's far face, which DFT holds as they are. r²SCAN+rVV10 in our DFT code (PAW, 480 eV, dipole correction) relaxed up to 6 Å on each side of the interface, and the same atoms of each slab alone, for up to three pairs of endings. The values are those of the pair with the highest work of separation less the cost of its two cuts, which is the potential's less what the bare slabs gain in DFT. Band edges are those of the unstrained bulk crystals in HSE06, plus any spin–orbit shift, lined up by the atoms' potentials in each slab's middle, and followed to the interface along any field there. The spin–orbit shifts of PbCl₂ are HSE06's own, on that build. They're how far the whole zone's edges move, against the mean potential, when the coupling is turned on.", "check_against_measurements": {"summary": "The valence offsets were compared with published measurements on 103 pairs, whatever face was measured, and the conduction offsets on 40, many of them derived from measured gaps. They were 0.91 and 0.93 eV off (root mean square). Half of the valence offsets were within 0.38 eV, but 19 missed by over 1 eV, and the worst by 3.9 eV. Sorted afterwards, those with a face that is said to be made neutral by a partly filled plane, or with a warning of a field, did no better than predicting no change, and those with a gap of over 6 eV were about 1.2 eV off. The work and the dipole are unchecked. About a fifth of the library was added after this comparison: most of its magnets, ordered alloys and semimetals, every crystal of over 24 atoms, and those with Pr, Nd or a noble gas.", "properties": {"valence offset": {"bar": "missed, with a mean error in a change of 0.92 eV, against a bar of 0.35 and 1.76 for predicting no change", "least_change_taken_as_resolved": "0.95 eV"}, "conduction offset": {"bar": "missed, with a mean error in a change of 0.70 eV, against a bar of 0.35 and 1.42 for predicting no change", "least_change_taken_as_resolved": "0.95 eV"}}}, "warnings": ["Nothing tests how far the two crystals would react in time, or whether this interface could be grown. Other faces, endings or oxygen contents can give very different values."], "caution": "Some of these results are doubtful; see the notes after them.", "substrate": {"formula": "PbCl2", "space_group": "Pnma", "lattice_lengths_A": [7.567, 4.524, 9.055], "face": "(100)", "cells_in_the_ending": 1, "outer_planes_before_relaxing": "Cl, Cl at 1.2 Å, Pb₂ at 2.1 Å, Cl at 2.9 Å", "on_the_relaxed_bare_face": "each element's outermost atom lies at a depth of 0.0 Å for Cl and 1.7 Å for Pb", "hse06_gap_eV": 4.14, "r2scan_rvv10_gap_without_spin_orbit_coupling_eV": 4.26, "spin_orbit_coupling_included": true, "bare_ionisation_energy_eV": 8.18, "bare_electron_affinity_eV": 4.04}, "film": {"formula": "Ca3SiO", "space_group": "Pnma", "lattice_lengths_A": [6.632, 9.374, 6.652], "face": "(100)", "cells_in_the_ending": 1, "outer_planes_before_relaxing": "Ca₂, Ca₂Si₂O₂ at 1.7 Å (the cut goes through a plane of Ca₄, and leaves it partly filled, with Ca₂)", "on_the_relaxed_bare_face": "each element's outermost atom lies at a depth of 0.0 Å for Ca, 1.2 Å for O and 1.5 Å for Si", "note": "The lattice lengths are the unstrained crystal's, and the bare levels the strained film's.", "hse06_gap_eV": 0.55, "r2scan_rvv10_gap_without_spin_orbit_coupling_eV": 0.27, "spin_orbit_coupling_included": false, "bare_ionisation_energy_eV": 1.88, "bare_electron_affinity_eV": 1.33}, "fit": "2 cells of Ca₃SiO(100) on 3 of PbCl₂(100), with [010] along [001], in 122.9 Å² and 230 atoms; the film is strained by +2.0% and −3.4% in the plane and +0.4% along its normal", "values": {"valence_offset_eV": 3.98, "conduction_offset_eV": 0.39, "work_of_separation_J_per_m2": 1.23, "shortest_distance_across_A": 2.68, "interface_dipole_eV": -2.32, "alignment": "staggered (type II), with the lower conduction edge in PbCl₂ and the higher valence edge in Ca₃SiO"}, "standard_errors": {}, "definitions": {"valence_offset_eV": "The film's valence edge less the substrate's.", "conduction_offset_eV": "The film's conduction edge less the substrate's.", "work_of_separation_J_per_m2": "The energy to part the interface into two relaxed slabs, with the film still strained.", "shortest_distance_across_A": "The shortest distance between an atom of the substrate and one of the film.", "interface_dipole_eV": "How far joining raises the film's levels against the substrate's, from where a common vacuum level puts them."}, "search": ["the learned potential PET-MAD, with D3's dispersion, relaxed 64 placings of 6 pairs of endings, and has a work of separation of 1.14 J/m² for this one", "PbCl₂ ends, before relaxing and in one cell of its face, in Cl, Cl at 1.2 Å, Pb₂ at 2.1 Å, Cl at 2.9 Å", "Ca₃SiO ends, before relaxing and in one cell of its face, in Ca₂, Ca₂Si₂O₂ at 1.7 Å (the cut goes through a plane of Ca₄, and leaves it partly filled, with Ca₂)"], "other_endings": ["in the same DFT with PbCl₂ ending in Cl, Pb at 0.9 Å, Cl at 2.5 Å, Cl at 2.9 Å (the cut goes through a plane of Pb₂, and leaves it partly filled, with Pb) and Ca₃SiO ending in Ca₂, Ca₂Si₂O₂ at 1.6 Å (the cut goes through a plane of Ca₄, and leaves it partly filled, with Ca₂), which ranks 0.60 J/m² behind: valence offset +4.02 eV, conduction offset +0.43 eV, dipole −2.03 eV and work of separation 0.60 J/m², with a bare ionisation energy of 7.92 eV for PbCl₂, a bare ionisation energy of 1.87 eV for Ca₃SiO and Ca–Cl nearest across (its joined cell's furthest atom, of Pb, moved 1.84 Å; less sure, for next to no gap in the joined cell, a rearranged joined cell and the start of a reaction or of mixing)", "in the same DFT with PbCl₂ ending in Cl, Pb at 0.9 Å, Cl at 2.5 Å, Cl at 2.9 Å (the cut goes through a plane of Pb₂, and leaves it partly filled, with Pb), which ranks 0.63 J/m² behind: valence offset +4.03 eV, conduction offset +0.45 eV, dipole −2.00 eV and work of separation 0.60 J/m², with a bare ionisation energy of 7.92 eV for PbCl₂ and Ca–Cl nearest across (its joined cell's furthest atom, of Pb, moved 1.83 Å; less sure, for next to no gap in the joined cell, a rearranged joined cell and the start of a reaction or of mixing)"], "bonding": "shortest distance across 2.68 Å (Ca–Cl, the film's atom first); contacts within 1.17 times their covalent radii and 0.7 Å of both atoms' shortest: Ca–Cl 12.2 per nm² at 2.68–3.09 Å, Si–Pb 1.6 per nm² at 2.68–2.80 Å, Ca–Pb 2.4 per nm² at 3.17–3.29 Å", "structure": {"cell_A": [[0.0, 9.055, 0.0], [-13.572, 0.0, 0.0], [0.0, 0.0, 57.6]], "symbols": "Cl Cl Pb Pb Cl Cl Cl Cl Pb Pb Cl Cl Cl Cl Pb Pb Cl Cl Cl Cl Pb Pb Cl Cl Cl Cl Pb Pb Cl Cl Cl Cl Pb Pb Cl Cl Cl Cl Pb Pb Cl Cl Cl Cl Pb Pb Cl Cl Cl Cl Pb Pb Cl Cl Cl Cl Pb Pb Cl Cl Cl Cl Pb Pb Cl Cl Cl Cl Pb Pb Cl Cl Cl Cl Pb Pb Cl Cl Cl Cl Pb Pb Cl Cl Cl Cl Pb Pb Cl Cl Ca Ca Si Ca O O Ca Si Ca Ca Ca Ca Si Ca O O Ca Si Ca Ca Ca Ca Si Ca O O Ca Si Ca Ca Ca Ca Si Ca O O Ca Si Ca Ca Ca Ca Si Ca O O Ca Si Ca Ca Ca Ca Si Ca O O Ca Si Ca Ca Ca Ca Si Ca O O Ca Si Ca Ca Ca Ca Si Ca O O Ca Si Ca Ca Ca Ca Si Ca O O Ca Si Ca Ca Ca Ca Si Ca O O Ca Si Ca Ca Ca Ca Si Ca O O Ca Si Ca Ca Ca Ca Si Ca O O Ca Si Ca Ca Ca Ca Si Ca O O Ca Si Ca Ca Ca Ca Si Ca O O Ca Si Ca Ca", "substrate_atoms": 90, "positions_from_the_learned_potential_A": [[-5.65, 5.97, 7.1], [-7.91, 8.73, 7.95], [-7.9, 5.9, 8.77], [-5.66, 0.97, 9.22], [-5.66, 3.81, 9.74], [-5.65, 7.61, 10.7], [-7.91, 1.46, 11.12], [-7.92, 5.22, 12.0], [-7.92, 8.18, 12.71], [-5.66, 3.65, 12.89], [-5.66, 0.68, 13.62], [-5.66, 6.0, 14.53], [-7.92, 3.06, 14.86], [-7.92, 8.38, 15.77], [-7.92, 5.4, 16.49], [-5.66, 0.88, 16.68], [-5.66, 3.85, 17.4], [-5.66, 7.59, 18.31], [-7.92, 1.47, 18.64], [-7.92, 5.21, 19.55], [-7.92, 8.18, 20.28], [-5.64, 3.69, 20.48], [-5.73, 0.66, 21.17], [-5.92, 6.14, 22.18], [-7.83, 3.09, 22.35], [-7.21, 8.08, 25.33], [-7.86, 5.51, 24.0], [-5.43, 1.28, 23.95], [-4.6, 5.48, 26.48], [-7.46, 2.99, 25.76], [-1.12, 5.97, 7.1], [-3.39, 8.73, 7.95], [-3.37, 5.9, 8.77], [-1.14, 0.97, 9.22], [-1.13, 3.81, 9.74], [-1.13, 7.61, 10.7], [-3.39, 1.46, 11.12], [-3.39, 5.22, 12.0], [-3.39, 8.18, 12.71], [-1.13, 3.65, 12.89], [-1.13, 0.68, 13.62], [-1.13, 6.0, 14.53], [-3.39, 3.06, 14.86], [-3.39, 8.38, 15.77], [-3.39, 5.4, 16.49], [-1.13, 0.88, 16.68], [-1.13, 3.85, 17.4], [-1.13, 7.59, 18.31], [-3.39, 1.47, 18.64], [-3.39, 5.21, 19.55], [-3.39, 8.18, 20.28], [-1.21, 3.61, 20.29], [-1.13, 0.7, 21.14], [-0.99, 6.08, 22.04], [-3.76, 3.16, 22.65], [-3.45, 8.49, 23.42], [-2.51, 6.04, 24.53], [-0.96, 8.8, 25.9], [-0.65, 3.83, 25.59], [-4.21, 1.03, 26.55], [-10.17, 5.97, 7.1], [-12.44, 8.73, 7.95], [-12.42, 5.9, 8.77], [-10.18, 0.97, 9.22], [-10.18, 3.81, 9.74], [-10.18, 7.61, 10.7], [-12.44, 1.46, 11.12], [-12.44, 5.22, 12.0], [-12.44, 8.18, 12.71], [-10.18, 3.65, 12.89], [-10.18, 0.68, 13.62], [-10.18, 6.0, 14.53], [-12.44, 3.06, 14.86], [-12.44, 8.38, 15.77], [-12.44, 5.4, 16.49], [-10.18, 0.88, 16.68], [-10.18, 3.85, 17.4], [-10.18, 7.59, 18.31], [-12.44, 1.47, 18.64], [-12.44, 5.21, 19.55], [-12.44, 8.18, 20.28], [-10.11, 3.73, 20.4], [-10.13, 0.78, 21.07], [-9.75, 6.5, 22.23], [-11.25, 3.34, 23.23], [-12.4, 8.92, 23.53], [-12.8, 6.21, 24.48], [-9.96, 1.14, 23.89], [-10.72, 5.51, 26.46], [-11.03, 1.06, 26.52], [-1.08, 3.15, 50.5], [-1.08, 7.77, 50.5], [-13.53, 0.93, 49.01], [-3.33, 5.46, 49.33], [-3.12, 7.76, 49.33], [-3.12, 3.16, 49.33], [-3.69, 0.93, 49.52], [-6.87, 5.46, 49.05], [-1.8, 3.02, 47.46], [-1.8, 7.9, 47.46], [-5.14, 3.29, 47.73], [-5.14, 7.63, 47.73], [-3.44, 0.93, 45.88], [-0.2, 5.46, 45.95], [-13.57, 7.73, 45.89], [-13.57, 3.19, 45.89], [-6.46, 0.93, 45.88], [-3.41, 5.46, 45.94], [-1.72, 3.02, 44.32], [-1.72, 7.9, 44.32], [-5.11, 3.37, 44.22], [-5.12, 7.55, 44.22], [-13.52, 0.93, 42.63], [-3.07, 5.46, 42.61], [-3.36, 7.72, 42.61], [-3.36, 3.19, 42.61], [-3.66, 0.93, 42.6], [-6.78, 5.46, 42.59], [-1.61, 3.02, 40.99], [-1.61, 7.9, 40.99], [-5.01, 3.37, 40.89], [-5.0, 7.54, 40.89], [-3.39, 0.93, 39.3], [-0.26, 5.46, 39.29], [-13.54, 7.72, 39.28], [-13.54, 3.2, 39.28], [-6.46, 0.93, 39.27], [-3.34, 5.46, 39.26], [-1.72, 3.02, 37.66], [-1.72, 7.9, 37.66], [-5.11, 3.37, 37.56], [-5.12, 7.55, 37.56], [-13.52, 0.93, 35.97], [-3.07, 5.46, 35.95], [-3.36, 7.72, 35.95], [-3.36, 3.19, 35.95], [-3.66, 0.93, 35.94], [-6.78, 5.46, 35.93], [-1.61, 3.02, 34.33], [-1.61, 7.9, 34.33], [-5.01, 3.37, 34.23], [-5.0, 7.54, 34.23], [-3.32, 0.93, 32.72], [-0.21, 5.46, 32.62], [-13.51, 7.72, 32.68], [-13.52, 3.18, 32.66], [-6.49, 0.93, 32.6], [-3.28, 5.46, 32.77], [-1.62, 3.19, 30.73], [-1.61, 7.73, 30.71], [-4.94, 3.42, 31.01], [-4.94, 7.52, 30.98], [-13.55, 0.87, 29.36], [-3.03, 5.47, 28.73], [-3.5, 7.67, 29.27], [-3.51, 3.27, 29.31], [-3.37, 0.95, 29.14], [-6.76, 5.48, 29.62], [-5.71, 3.21, 27.84], [-5.73, 7.76, 27.75], [-7.86, 3.15, 50.5], [-7.87, 7.77, 50.5], [-6.75, 0.93, 49.01], [-10.12, 5.46, 49.33], [-9.91, 7.76, 49.33], [-9.91, 3.16, 49.33], [-10.47, 0.93, 49.52], [-0.09, 5.46, 49.05], [-8.58, 3.02, 47.46], [-8.58, 7.9, 47.46], [-11.93, 3.29, 47.73], [-11.93, 7.63, 47.73], [-10.23, 0.93, 45.88], [-6.98, 5.46, 45.95], [-6.78, 7.73, 45.89], [-6.78, 3.19, 45.89], [-13.25, 0.93, 45.88], [-10.19, 5.46, 45.94], [-8.5, 3.02, 44.32], [-8.51, 7.9, 44.32], [-11.9, 3.37, 44.22], [-11.9, 7.55, 44.22], [-6.73, 0.93, 42.63], [-9.86, 5.46, 42.61], [-10.15, 7.72, 42.61], [-10.15, 3.19, 42.61], [-10.44, 0.93, 42.6], [-13.57, 5.46, 42.59], [-8.4, 3.02, 40.99], [-8.4, 7.9, 40.99], [-11.79, 3.37, 40.89], [-11.79, 7.54, 40.89], [-10.17, 0.93, 39.3], [-7.05, 5.46, 39.29], [-6.75, 7.72, 39.28], [-6.76, 3.2, 39.28], [-13.25, 0.93, 39.27], [-10.12, 5.46, 39.26], [-8.5, 3.02, 37.66], [-8.51, 7.9, 37.66], [-11.9, 3.37, 37.56], [-11.9, 7.55, 37.56], [-6.73, 0.93, 35.97], [-9.86, 5.46, 35.95], [-10.15, 7.72, 35.95], [-10.15, 3.19, 35.95], [-10.44, 0.93, 35.94], [-13.57, 5.46, 35.93], [-8.4, 3.02, 34.33], [-8.4, 7.9, 34.33], [-11.79, 3.37, 34.23], [-11.79, 7.54, 34.23], [-10.18, 0.93, 32.73], [-7.03, 5.47, 32.67], [-6.73, 7.72, 32.72], [-6.73, 3.2, 32.73], [-13.4, 0.92, 32.53], [-10.09, 5.45, 32.75], [-8.37, 3.12, 30.87], [-8.37, 7.81, 30.82], [-11.72, 3.31, 30.95], [-11.69, 7.61, 31.03], [-6.65, 0.93, 29.62], [-9.71, 5.4, 28.97], [-10.23, 7.73, 29.3], [-10.18, 3.2, 29.36], [-9.84, 1.0, 28.95], [-13.49, 5.48, 29.53], [-12.5, 3.3, 27.64], [-12.04, 7.63, 27.88]], "relaxed_positions_A": [[-5.65, 5.97, 7.1], [-7.91, 8.73, 7.95], [-7.9, 5.9, 8.77], [-5.66, 0.97, 9.22], [-5.66, 3.81, 9.74], [-5.65, 7.61, 10.7], [-7.91, 1.46, 11.12], [-7.92, 5.22, 12.0], [-7.92, 8.18, 12.71], [-5.66, 3.65, 12.89], [-5.66, 0.68, 13.62], [-5.66, 6.0, 14.53], [-7.92, 3.06, 14.86], [-7.92, 8.38, 15.77], [-7.92, 5.4, 16.49], [-5.66, 0.88, 16.68], [-5.66, 3.85, 17.4], [-5.66, 7.59, 18.31], [-7.92, 1.47, 18.64], [-7.92, 5.21, 19.55], [-7.92, 8.18, 20.28], [-5.64, 3.68, 20.47], [-5.75, 0.64, 21.18], [-5.89, 6.05, 22.19], [-7.84, 3.09, 22.37], [-7.16, 8.15, 25.2], [-7.86, 5.42, 24.08], [-5.4, 1.18, 24.0], [-4.56, 5.56, 26.44], [-7.27, 3.0, 25.65], [-1.12, 5.97, 7.1], [-3.39, 8.73, 7.95], [-3.37, 5.9, 8.77], [-1.14, 0.97, 9.22], [-1.13, 3.81, 9.74], [-1.13, 7.61, 10.7], [-3.39, 1.46, 11.12], [-3.39, 5.22, 12.0], [-3.39, 8.18, 12.71], [-1.13, 3.65, 12.89], [-1.13, 0.68, 13.62], [-1.13, 6.0, 14.53], [-3.39, 3.06, 14.86], [-3.39, 8.38, 15.77], [-3.39, 5.4, 16.49], [-1.13, 0.88, 16.68], [-1.13, 3.85, 17.4], [-1.13, 7.59, 18.31], [-3.39, 1.47, 18.64], [-3.39, 5.21, 19.55], [-3.39, 8.18, 20.28], [-1.26, 3.64, 20.42], [-1.11, 0.65, 21.15], [-1.06, 6.08, 21.83], [-3.59, 3.02, 22.41], [-3.45, 8.4, 23.42], [-2.73, 5.79, 24.11], [-0.68, 7.91, 28.02], [-0.78, 3.89, 25.79], [-4.17, 1.07, 26.52], [-10.17, 5.97, 7.1], [-12.44, 8.73, 7.95], [-12.42, 5.9, 8.77], [-10.18, 0.97, 9.22], [-10.18, 3.81, 9.74], [-10.18, 7.61, 10.7], [-12.44, 1.46, 11.12], [-12.44, 5.22, 12.0], [-12.44, 8.18, 12.71], [-10.18, 3.65, 12.89], [-10.18, 0.68, 13.62], [-10.18, 6.0, 14.53], [-12.44, 3.06, 14.86], [-12.44, 8.38, 15.77], [-12.44, 5.4, 16.49], [-10.18, 0.88, 16.68], [-10.18, 3.85, 17.4], [-10.18, 7.59, 18.31], [-12.44, 1.47, 18.64], [-12.44, 5.21, 19.55], [-12.44, 8.18, 20.28], [-10.16, 3.9, 20.62], [-10.12, 0.82, 21.0], [-9.74, 6.41, 22.18], [-11.34, 3.34, 23.24], [-12.23, 8.75, 23.5], [-13.65, 6.7, 25.31], [-10.0, 1.12, 23.76], [-10.28, 5.27, 26.4], [-10.84, 1.25, 26.52], [-1.09, 3.23, 50.5], [-1.1, 7.84, 50.5], [-13.55, 1.01, 49.01], [-3.35, 5.53, 49.33], [-3.13, 7.84, 49.33], [-3.13, 3.23, 49.33], [-3.7, 1.0, 49.52], [-6.89, 5.53, 49.05], [-1.81, 3.09, 47.46], [-1.81, 7.97, 47.46], [-5.16, 3.36, 47.73], [-5.16, 7.7, 47.73], [-3.45, 1.01, 45.88], [-0.21, 5.53, 45.95], [-13.58, 7.8, 45.89], [-13.58, 3.26, 45.89], [-6.48, 1.0, 45.88], [-3.42, 5.53, 45.94], [-1.73, 3.09, 44.32], [-1.74, 7.97, 44.32], [-5.13, 3.45, 44.22], [-5.13, 7.62, 44.22], [-13.53, 1.0, 42.63], [-3.09, 5.53, 42.61], [-3.38, 7.8, 42.61], [-3.38, 3.27, 42.61], [-3.67, 1.0, 42.6], [-6.8, 5.53, 42.59], [-1.63, 3.09, 40.99], [-1.62, 7.97, 40.99], [-5.02, 3.44, 40.89], [-5.02, 7.62, 40.89], [-3.4, 1.0, 39.3], [-0.28, 5.53, 39.29], [-13.55, 7.8, 39.28], [-13.56, 3.27, 39.28], [-6.48, 1.0, 39.27], [-3.35, 5.53, 39.26], [-1.73, 3.09, 37.66], [-1.74, 7.97, 37.66], [-5.13, 3.45, 37.56], [-5.13, 7.62, 37.56], [-13.53, 1.0, 35.97], [-3.09, 5.53, 35.95], [-3.38, 7.8, 35.95], [-3.38, 3.27, 35.95], [-3.67, 1.0, 35.94], [-6.8, 5.53, 35.93], [-1.63, 3.09, 34.33], [-1.62, 7.97, 34.33], [-5.02, 3.44, 34.23], [-5.02, 7.62, 34.23], [-3.33, 1.01, 32.68], [-0.14, 5.54, 32.64], [-13.55, 7.8, 32.66], [-13.53, 3.27, 32.59], [-6.54, 1.0, 32.64], [-3.27, 5.53, 32.72], [-1.7, 3.26, 30.8], [-1.79, 7.81, 31.02], [-4.99, 3.41, 31.01], [-5.03, 7.65, 30.98], [-13.51, 0.98, 29.48], [-3.17, 5.54, 28.83], [-3.61, 7.76, 29.27], [-3.54, 3.31, 29.31], [-3.38, 1.0, 29.12], [-6.71, 5.53, 29.63], [-5.66, 3.27, 27.83], [-5.68, 7.83, 27.75], [-7.88, 3.23, 50.5], [-7.88, 7.84, 50.5], [-6.76, 1.01, 49.01], [-10.13, 5.53, 49.33], [-9.92, 7.84, 49.33], [-9.92, 3.23, 49.33], [-10.48, 1.0, 49.52], [-0.1, 5.53, 49.05], [-8.6, 3.09, 47.46], [-8.6, 7.97, 47.46], [-11.94, 3.36, 47.73], [-11.94, 7.7, 47.73], [-10.24, 1.01, 45.88], [-7.0, 5.53, 45.95], [-6.8, 7.8, 45.89], [-6.8, 3.26, 45.89], [-13.26, 1.0, 45.88], [-10.21, 5.53, 45.94], [-8.52, 3.09, 44.32], [-8.52, 7.97, 44.32], [-11.91, 3.45, 44.22], [-11.92, 7.62, 44.22], [-6.74, 1.0, 42.63], [-9.87, 5.53, 42.61], [-10.16, 7.8, 42.61], [-10.16, 3.27, 42.61], [-10.46, 1.0, 42.6], [-13.58, 5.53, 42.59], [-8.41, 3.09, 40.99], [-8.41, 7.97, 40.99], [-11.8, 3.44, 40.89], [-11.8, 7.62, 40.89], [-10.19, 1.0, 39.3], [-7.06, 5.53, 39.29], [-6.77, 7.8, 39.28], [-6.77, 3.27, 39.28], [-13.26, 1.0, 39.27], [-10.14, 5.53, 39.26], [-8.52, 3.09, 37.66], [-8.52, 7.97, 37.66], [-11.91, 3.45, 37.56], [-11.92, 7.62, 37.56], [-6.74, 1.0, 35.97], [-9.87, 5.53, 35.95], [-10.16, 7.8, 35.95], [-10.16, 3.27, 35.95], [-10.46, 1.0, 35.94], [-13.58, 5.53, 35.93], [-8.41, 3.09, 34.33], [-8.41, 7.97, 34.33], [-11.8, 3.44, 34.23], [-11.8, 7.62, 34.23], [-10.18, 1.0, 32.67], [-7.02, 5.54, 32.68], [-6.75, 7.79, 32.7], [-6.75, 3.27, 32.71], [-13.38, 0.99, 32.61], [-10.13, 5.54, 32.66], [-8.39, 3.18, 30.95], [-8.4, 7.86, 30.85], [-11.74, 3.36, 30.96], [-11.77, 7.74, 30.82], [-6.65, 1.01, 29.64], [-9.64, 5.41, 29.04], [-10.11, 7.79, 29.18], [-10.22, 3.27, 29.37], [-9.76, 1.11, 29.02], [-13.52, 5.63, 29.47], [-12.43, 3.39, 27.59], [-11.18, 7.68, 27.26]], "largest_force_eV_per_A": 0.042}, "notes_on_the_results": {"warnings": ["Ca₃SiO's bare levels, and so the dipole, are those of its partly filled plane, and may be far from a real surface's. So may the line-up, where the crystals hardly bond.", "The joined cell has next to no gap in r²SCAN, so the offsets depend on how the states there are filled.", "The joined cell has rearranged, moving an atom of Pb in PbCl₂ by 4.3 Å, and another search could end elsewhere.", "The crystals have begun to react or mix, and the values include that. These atoms have lost at least half of their shortest bonds to their own crystal, and are bonded to the other: 5 Cl of PbCl₂ (from Pb to Ca), 1 Pb of PbCl₂ (from Cl to Si) and 1 Pb of PbCl₂ (from Cl to Ca).", "Alone, the slab of PbCl₂ has rearranged, moving an atom of Cl by 3.5 Å. Its bare levels are that slab's, and the work is measured against it.", "The comparison with measurements had no search of the whole zone, and took every spin–orbit shift from r²SCAN, so it doesn't test how the edges of PbCl₂ are found here."]}, "run_times": ["structure search with the learned potential PET-MAD and D3 (230 atoms): 643 s on 16 vCPUs (Intel Xeon).", "r²SCAN+rVV10 potentials and edges of a bulk crystal in our DFT code, 2 runs (12 to 20 atoms): 6 s each on 16 vCPUs (AMD EPYC).", "HSE06 band edges of a bulk crystal in our DFT code (12 atoms): 9 s on 16 vCPUs (AMD EPYC).", "HSE06 band edges of a bulk crystal in our DFT code (20 atoms): 9 s on 60 vCPUs (AMD EPYC).", "r²SCAN+rVV10 relaxation of a slab in our DFT code, 5 runs (90 to 230 atoms): 181 to 2,886 s each on 16 vCPUs (Intel Xeon).", "r²SCAN+rVV10 single point of a slab in our DFT code, 3 runs (230 atoms): 325 to 618 s each on 60 vCPUs (Intel Xeon).", "r²SCAN+rVV10 single point of a slab in our DFT code, 2 runs (90 atoms): 50 to 93 s each on 16 vCPUs (AMD EPYC, Intel Xeon).", "r²SCAN+rVV10 relaxation of a slab in our DFT code, 2 runs (140 atoms): 989 to 1,654 s each on 16 vCPUs (Intel Xeon).", "r²SCAN+rVV10 single point of a slab in our DFT code, 2 runs (140 atoms): 780 to 1,048 s each on 16 vCPUs (Intel Xeon).", "HSE06 band edges of PbCl₂, at listed points and over the zone, in our DFT code (12 atoms): 16 s on 16 vCPUs (AMD EPYC).", "HSE06 band edges of PbCl₂ over the zone, without and with spin–orbit coupling, each started from r²SCAN, in our DFT code (12 atoms): 79 s on 16 vCPUs (Intel Xeon).", "HSE06 band edges of Ca₃SiO, at listed points and over the zone, in our DFT code (20 atoms): 14 s on 16 vCPUs (Intel Xeon)."]}